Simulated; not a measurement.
{"property": "nucleation of a metal on a surface: a small cluster, flat against heaped", "metal": "In", "atoms": 2, "substrate": "θ-TaN(0001), with a full layer of NH in the places of the next N", "series": ["In clusters on θ-TaN(0001), with a full layer of NH in the places of the next N, by the number of atoms", "Clusters of 2 atoms on θ-TaN(0001), with a full layer of NH in the places of the next N, by the metal", "Clusters of 2 In atoms, by the substrate"], "slab": "The slab was cut from the bulk crystal, with 7 atomic layers, and Ta outermost on both sides before its top was covered. The lowest 3 are held at the bulk's places. Its cell has 108 atoms. θ-TaN has the structure of WC, and isn't the usual hexagonal phase, ε. Barrier films are mostly cubic or amorphous. The full, ordered layer is an idealised ending.", "method": "Plane-wave PAW DFT, with a dipole correction, a 3×3 k-mesh and 0.15 eV of Gaussian smearing, from which the energies are extrapolated to none. PBEsol (cutoff 510 eV) chose the structures. r²SCAN+rVV10 (510 eV) and RPBE (510 eV) relaxed those again wherever they give a value, with no wider search. All are on r²SCAN+rVV10's lattice. In the DFT code each final energy had a search for lower electronic states with collinear spins, which doesn't try every magnetic order. There is no spin–orbit, zero-point or thermal term, and no vibrations were calculated. The free atom is in each method's lowest state, which needn't be the real atom's.", "search": "The learned potentials PET-MAD-S v1.6.0 and PET-OMat-S v1.0.0 (with D3) and a third one relaxed 406 random, grown and altered starts, some of them as deep as the lone adatom, and any that split or came within 4.3 Å of its periodic image was dropped. PBEsol at 450 eV on a 2×2 k-mesh shifted off Γ began to relax 19 of their low structures, and went on with 9, of which 4 had the full settings. A potential also chose some of the relaxations' steps, but every structure here ends on DFT's own forces (at most 0.06 eV/Å, or 0.08 in the other relaxed methods).", "definitions": "A cluster is heaped if an atom sits on top of others, or stands over 1.2 Å above one and clearly further from the slab, so an upright one counts. Any other is called flat, and can be tilted, puckered or even three-dimensional. Either may be a saddle. One under which a bond of the slab has parted counts apart, as reacted. Reactions, alloying and defects weren't searched for. But for their difference, the energies are of the lower of flat and heaped, and a positive binding is a gain.", "known_errors": "This method missed our own marks against measurements. In r²SCAN+rVV10, dimers' binding on metals had a median error of 47% (0.09 eV; always guessing the measured median gives 34%), too strong in 6 of 14, with the right sign in 10 of 11 changes over 0.1 eV. Lone atoms' binding, nearly all on metals, had a median error of 26% (0.53 eV; always guessing the measured median gives 15%), too strong in 21 of 26, with the right sign in 48 of 62 changes over 0.1 eV. Whether the flat cluster of six is the lower gave the observed wetting in 50 of 59 pairs, and wrongly said 'wets' in 9 and 'does not wet' in 0, while guessing that metals alone are wetted gets 50. No nitride, silica or passivated face was among these. A search of twice the effort from another seed, on 25 random pairs of this sort, ended over 0.1 eV lower for 8 of 129 structures and as much higher for 1 (by at most 1.2 eV, or 11% of that one's binding against free atoms). It found 6 forms that the first hadn't, and missed 3. With a denser mesh (and a metal one layer thicker) or a wider sheet, the binding per atom of 12 clusters of four against free atoms moved by at most 0.09 eV (2%). Heaped less flat moved by at most 0.11 eV (10% of its mean size), but for one case whose new search missed the lowest heap, by 2.0 eV.", "doubts": ["Some of these results are doubtful; see the notes after them."], "energies_eV": {"heaped less flat, for the whole cluster (positive if flat is lower)": {"PBEsol": 0.79, "r²SCAN+rVV10": 0.87, "RPBE": 0.3}, "binding per atom, against lone adatoms": {"PBEsol": -0.12, "r²SCAN+rVV10": -0.15, "RPBE": -0.13}, "binding of the last atom, against a lone adatom": {"PBEsol": -0.24, "r²SCAN+rVV10": -0.3, "RPBE": -0.26}, "binding per atom, against free atoms": {"PBEsol": 1.89, "r²SCAN+rVV10": 1.99, "RPBE": 1.04}}, "agreement_on_the_sign": {"heaped less flat, for the whole cluster (positive if flat is lower)": "all 3 methods agree", "binding per atom, against lone adatoms": "all 3 methods agree"}, "structures_in_PBEsol": {"surface_cell_ang": [[10.15, 0.0], [-5.07, 8.79]], "flat": {"shape": "a line", "raised_atoms": 0, "distances_between_neighbours_ang": [3.21], "each_atom's_nearest_in_the_slab_ang": ["H 2.39, H 2.39, N 2.44, N 2.48, N 2.55, H 2.62", "H 2.39, H 2.39, N 2.45, N 2.49, N 2.53, H 2.61"], "heights_over_the_clean_slab's_highest_atom_but_H_ang": [1.88, 1.88], "largest_move_of_a_slab_atom_but_H_ang": 0.15, "bader_charge_e": 1.03, "atoms'_Hirshfeld_moments_muB": [0.0, 0.0], "moment_of_the_cell_muB": 0.0, "work_function_eV": 3.28, "binding_within_the_cluster_lifted_off_and_frozen_eV": 1.47, "binding_of_that_frozen_cluster_to_the_slab_eV": 2.32, "distance_to_its_periodic_image_ang": 7.5, "atoms_from_its_middle_ang": ["In 1.39 -0.80 0.00", "In -1.39 0.80 0.00"], "nearest_slab_atoms_ang": ["H 2.34 1.18 -0.94", "H -0.19 2.63 -0.94", "H 2.25 -2.82 -0.93", "H -3.58 0.57 -0.92", "N 2.09 0.69 -1.81", "N -0.47 2.16 -1.81", "N 2.08 -2.34 -1.82", "N -3.09 0.64 -1.82", "N -0.48 -0.82 -1.73", "H -0.88 -1.52 -1.08", "Ta -1.34 0.64 -3.06", "Ta 1.20 -0.83 -3.06", "H 4.59 -0.86 -0.86", "H -3.06 3.55 -0.86"]}, "heaped": {"shape": "a line", "raised_atoms": 1, "distances_between_neighbours_ang": [2.99], "each_atom's_nearest_in_the_slab_ang": ["N 2.25, N 2.25, N 2.26, H 2.52, H 2.52, H 2.52", "H 4.41"], "heights_over_the_clean_slab's_highest_atom_but_H_ang": [1.6, 4.59], "largest_move_of_a_slab_atom_but_H_ang": 0.11, "bader_charge_e": 0.82, "atoms'_Hirshfeld_moments_muB": [0.1, 0.4], "moment_of_the_cell_muB": 0.4, "work_function_eV": 2.95, "binding_within_the_cluster_lifted_off_and_frozen_eV": 1.51, "binding_of_that_frozen_cluster_to_the_slab_eV": 1.5, "distance_to_its_periodic_image_ang": 10.1, "atoms_from_its_middle_ang": ["In 0.03 -0.03 -1.50", "In -0.03 0.03 1.50"], "nearest_slab_atoms_ang": ["N -0.81 -1.48 -3.00", "N 1.71 -0.03 -3.00", "N -0.81 1.43 -3.00", "H -1.17 2.05 -2.25", "H -1.17 -2.11 -2.25", "H 2.43 -0.03 -2.25", "Ta 0.88 -1.50 -4.31", "Ta -1.68 -0.03 -4.31", "Ta 0.88 1.45 -4.31"]}}, "lone_adatom": {"binding_against_the_free_atom_eV": {"PBEsol": 2.01, "r²SCAN+rVV10": 2.14, "RPBE": 1.17}, "in_PBEsol": {"each_atom's_nearest_in_the_slab_ang": ["N 2.38, N 2.38, N 2.38, H 2.48, H 2.48, H 2.48"], "heights_over_the_clean_slab's_highest_atom_but_H_ang": [1.74], "largest_move_of_a_slab_atom_but_H_ang": 0.07, "bader_charge_e": 0.61, "atoms'_Hirshfeld_moments_muB": [0.0], "moment_of_the_cell_muB": 0.0, "work_function_eV": 3.23}}, "free_atom's_unpaired_electrons": {"PBEsol": 1.0, "r²SCAN+rVV10": 1.0, "RPBE": 1.0}, "clean_slab_in_PBEsol": {"work_function_eV": 2.85}, "notes_on_the_results": {"doubts": ["The program questioned the state or energy of the lone adatom in r²SCAN+rVV10 (unconfirmed_state), the flat cluster in r²SCAN+rVV10 (unconfirmed_state), the heaped cluster in r²SCAN+rVV10 (lower_energy_magnetic_state, unconfirmed_state) and the clean slab in r²SCAN+rVV10 (lower_energy_magnetic_state).", "The clean slab is magnetic in r²SCAN+rVV10, which may be an artefact, and the energies there include whatever of that magnetism the metal quenches."]}, "run_times": ["relaxations with a learned potential, and not DFT, 5 runs (109 to 110 atoms): 1 to 14 s each on one shared H100.", "search for a cluster's structures on the learned potential PET-MAD-S v1.6.0, 2 runs (109 to 110 atoms): 319 to 781 s each on 8 vCPUs (AMD EPYC, Intel Xeon).", "search for a cluster's structures on the learned potential PET-OMat-S v1.0.0, 2 runs (109 to 110 atoms): 196 to 427 s each on 8 vCPUs (AMD EPYC).", "PBEsol points of a first look at a cluster, in the DFT code, 8 runs (109 to 110 atoms): 79 to 260 s each on 8 vCPUs (AMD EPYC, AMD EPYC 9755, Intel Xeon).", "PBEsol points of a first look at a cluster (first steps chosen on PET-MAD-S v1.6.0, corrected to them), in the DFT code, 8 runs (109 to 110 atoms): 91 to 256 s each on 8 vCPUs (AMD EPYC, AMD EPYC 9755, Intel Xeon).", "PBEsol points of a first look at a cluster (first steps chosen on PET-OMat-S v1.0.0, corrected to them), in the DFT code, 11 runs (109 to 110 atoms): 90 to 431 s each on 8 vCPUs (AMD EPYC, AMD EPYC 9755, Intel Xeon).", "PBEsol points that relax a cluster (first steps chosen on PET-MAD-S v1.6.0, corrected to them), in the DFT code (110 atoms): 317 s on 8 vCPUs (AMD EPYC).", "PBEsol points that relax a cluster (first steps chosen on PET-OMat-S v1.0.0, corrected to them), in the DFT code, 3 runs (109 to 110 atoms): 71 to 1,299 s each on 8 vCPUs (AMD EPYC, Intel Xeon).", "PBEsol points that relax a cluster, with the search for lower states, in the DFT code, 4 runs (109 to 110 atoms): 378 to 686 s each on 32 vCPUs (AMD EPYC, Intel Xeon).", "PBEsol points that relax a cluster, with the search for lower states (first steps chosen on PET-MAD-S v1.6.0, corrected to them), in the DFT code, 4 runs (109 to 110 atoms): 410 to 1,309 s each on 32 vCPUs (AMD EPYC, AMD EPYC 9755, Intel Xeon).", "search for a cluster's structures at the lone adatom's depth, on the learned potential PET-MAD-S v1.6.0 (110 atoms): 103 s on 16 vCPUs (AMD EPYC).", "search for a cluster's structures at the lone adatom's depth, on the learned potential PET-OMat-S v1.0.0 (110 atoms): 73 s on 16 vCPUs (AMD EPYC).", "r²SCAN+rVV10 points that relax a cluster, with the search for lower states (first steps chosen on PET-MAD-S v1.6.0, corrected to them), in the DFT code, 4 runs (109 to 110 atoms): 2,717 to 5,452 s each on 32 vCPUs (AMD EPYC, Intel Xeon).", "RPBE points that relax a cluster, with the search for lower states (first steps chosen on PET-MAD-S v1.6.0, corrected to them), in the DFT code, 4 runs (109 to 110 atoms): 452 to 1,039 s each on 32 vCPUs (AMD EPYC, Intel Xeon).", "PBEsol single points of a cluster lifted off its slab, with the search for lower states, in the DFT code, 2 runs (2 atoms): 65 to 75 s each on 8 vCPUs (AMD EPYC 9755).", "r²SCAN+rVV10 relaxation of a clean slab (108 atoms): 5,467 s on 16 vCPUs (AMD EPYC).", "PBEsol relaxation of a clean slab, 2 runs (108 atoms): 94 to 536 s each on 16 vCPUs (AMD EPYC).", "test of whether clusters break a slab's bonds, on the learned potential PET-MAD-S v1.6.0 (112 atoms): 226 s on 4 vCPUs (AMD EPYC).", "test of whether clusters break a slab's bonds, on the learned potential PET-OMat-S v1.0.0 (112 atoms): 150 s on 4 vCPUs (AMD EPYC).", "drawing of a cluster's random starts, 8 runs (109 to 112 atoms): 2 to 5 s each on 4 vCPUs (AMD EPYC, Intel Xeon).", "RPBE relaxation of a clean slab, 2 runs (108 atoms): 120 to 1,288 s each on 16 vCPUs (AMD EPYC).", "PBEsol points of a first look at a cluster, in the DFT code, 2 runs (109 atoms): 133 to 184 s each on 16 vCPUs (AMD EPYC, Intel Xeon).", "PBEsol points of a first look at a cluster (first steps chosen on PET-MAD-S v1.6.0, corrected to them), in the DFT code, 2 runs (109 atoms): 141 to 186 s each on 16 vCPUs (AMD EPYC, Intel Xeon).", "PBEsol points of a first look at a cluster (first steps chosen on PET-OMat-S v1.0.0, corrected to them), in the DFT code, 4 runs (109 atoms): 158 to 169 s each on 16 vCPUs (AMD EPYC, Intel Xeon).", "PBEsol single point of a clean slab, with the search for lower states, in the DFT code (108 atoms): 505 s on 16 vCPUs (AMD EPYC).", "PBEsol states of a free atom in the DFT code (1 atoms): 118 s on 8 vCPUs (AMD EPYC).", "r²SCAN+rVV10 single point of a clean slab, with the search for lower states, in the DFT code (108 atoms): 3,111 s on 16 vCPUs (AMD EPYC).", "r²SCAN+rVV10 states of a free atom in the DFT code (1 atoms): 201 s on 8 vCPUs (AMD EPYC).", "RPBE single point of a clean slab, with the search for lower states, in the DFT code (108 atoms): 939 s on 16 vCPUs (AMD EPYC).", "RPBE states of a free atom in the DFT code (1 atoms): 85 s on 8 vCPUs (Intel Xeon)."]}